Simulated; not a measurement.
{"title": "Ordered monolayers of R–Si(OH)₃ (R = octyl) on α-quartz SiO₂(0001) with 9.7 geminal silanols per nm²", "method": "Plane-wave PAW DFT in VASP 6.6.1, at 0 K with no vibrations. rev-vdW-DF2 relaxed the structures, and r²SCAN+rVV10, optB88-vdW and BEEF-vdW are single points on those. The three vdW-DFs use VASP's recommended PAW datasets at 500 eV, and r²SCAN+rVV10 harder ones at 600 eV. The single points have real-space projectors, a dipole correction and on a metal a finer mesh of k-points than the relaxations. Smearing is Gaussian, of 0.15 eV on a metal and otherwise 0.03, and energies are extrapolated to none. At each density, rigid molecules with extended chains were packed from random starts, the learned potential PET-MAD-S with D3 relaxed and varied the best of those, and DFT relaxed the lowest few. The free molecule is the lowest of up to four conformers, with its chain extended. Where a layer seemed to lie too high it had a further start, which was built from a like layer with another tail or on a like face, or came from a longer search on the potential.", "known_errors": "This kind of calculation missed our marks against measured monolayers, each of which was compared at its measured density, or else at the one with the lowest energy per molecule. For 33 layers the change of work function was off by 0.5 to 0.6 eV (69 to 87%, by the functional), mostly too negative, which is about as poor as guessing one value. Only 8 of those were measured from a clean face, and there rev-vdW-DF2 was off by 0.4 eV (56%). The tilts of 22 were off by 23° (109%), mostly too large. The thicknesses of 13 were off by 18%, and the densities of 18 by 19%, both mostly too small. The energies are unchecked. A second, harder search of 55 random layers found a packing over 0.1 eV lower for 3 of them, by up to 0.3 eV (16%). It moved their changes of work function, which depend strongly on the packing, by about 0.14 eV (12%) on average, and by up to 1.6 eV. Finer k-points moved 16 layers' energies by at most 0.02 eV (0.3% on average). The layer is a perfect crystal with at most three molecules in its cell, on a flat face. So small a cell can space the heads unevenly, which overstates a layer's crowding. A real layer has disordered chains, domains and pinholes, and may rebuild the face, as thiolates do on Cu, Ag and Au by binding adatoms. The search started from the stated form of the head, with acidic protons free to move, so another form may be lower. No barrier to forming the layer, or to its falling apart, was calculated. The energies leave out the entropy that a gas loses on binding, and any solvent, so they don't by themselves say which density forms. Its silanols aren't condensed with each other, as a real silane layer's partly are.", "face": {"name": "α-quartz SiO₂(0001) with 9.7 geminal silanols per nm²", "made": "The slab was cut from the bulk crystal, with five planes of Si. Its lowest layers are held at the bulk's places, and their cut bonds are capped with OH. Its top was annealed with the learned potential PET-MAD-S 1.6, and r²SCAN+rVV10 then chose among several forms. It keeps the lattice constants of r²SCAN+rVV10, and was relaxed again in each layer's own cell."}, "molecule": {"formula": "C₈H₂₀O₃Si", "smiles": "O[Si](O)(O)CCCCCCCC", "R": "octyl"}, "equation": "O–H* + R–Si(OH)₃ → O–Si(OH)₂R* + H₂O", "notation": "* marks what is on the face, and a negative energy is downhill from the clean face and the gas. A tilt is from the face's normal, and the thickness runs from the clean face's highest atom to each molecule's highest, both other than H, and is averaged over the cell's molecules. The change of work function is that of the vacuum level over the face, against that under the slab. It leaves out band bending.", "layers": [{"molecules_per_nm²": 4.87, "area_per_molecule_Å²": 20.5, "molecules_in_the_cell": 1, "k_points": "4×4", "energy_of_the_equation_per_molecule_eV": {"rev-vdW-DF2": -1.06, "r²SCAN+rVV10": -1.2, "optB88-vdW": -1.47}, "energy_per_area_in_rev-vdW-DF2_eV_per_nm²": -5.2, "change_of_work_function_eV": {"rev-vdW-DF2": -1.58, "r²SCAN+rVV10": -1.58}, "tilt_of_each_tail_degrees": [36], "thickness_Å": 10.3, "gauche_bonds_within_the_cell's_tails": 0, "each_molecule's_bonds_to_the_face_Å": ["Si–O 1.63"], "packings_relaxed_with_the_potential": 80, "DFT's_other_packings_above_it_eV_per_molecule": [0.1, 0.14, 0.17], "notes_on_the_results": {"doubts": ["One of the face's O has moved by 1.0 Å under the layer, and the values include that change of the face."]}}, {"molecules_per_nm²": 3.25, "area_per_molecule_Å²": 30.8, "molecules_in_the_cell": 2, "k_points": "2×4", "energy_of_the_equation_per_molecule_eV": {"rev-vdW-DF2": -0.99, "r²SCAN+rVV10": -1.02, "optB88-vdW": -1.29, "BEEF-vdW": -0.73}, "energy_per_area_in_rev-vdW-DF2_eV_per_nm²": -3.2, "change_of_work_function_eV": {"rev-vdW-DF2": -0.4, "r²SCAN+rVV10": -0.38, "optB88-vdW": -0.4, "BEEF-vdW": -0.39}, "tilt_of_each_tail_degrees": [33, 34], "thickness_Å": 10.6, "gauche_bonds_within_the_cell's_tails": 0, "each_molecule's_bonds_to_the_face_Å": ["Si–O 1.69", "Si–O 1.68"], "packings_relaxed_with_the_potential": 80, "DFT's_other_packings_above_it_eV_per_molecule": [0.07, 0.11]}], "between_the_densities": {"molecules_per_nm²_with_the_lowest_energy_per_molecule": {"rev-vdW-DF2": 4.87, "r²SCAN+rVV10": 4.87, "optB88-vdW": 4.87, "BEEF-vdW": 3.25}, "one_density_is_within_0.05_eV_of_the_lowest_in_every_method": false, "energy_of_each_added_molecule_eV": {"from 3.25 to 4.87 per nm²": {"rev-vdW-DF2": -1.2, "r²SCAN+rVV10": -1.6, "optB88-vdW": -1.8}}, "note": "An added molecule's energy is a small difference between two layers, which magnifies their errors several times."}, "structure_of_one_layer": {"molecules_per_nm²": 4.87, "cell_Å": [[-0.92, 4.78, 0.0], [-4.599, 1.593, 0.0], [0.0, 0.0, 42.0]], "atoms_Å": ["Si -0.49 2.56 2.10 held", "O -4.12 5.29 2.70 held", "O -0.87 1.54 3.29 held", "Si -2.13 0.74 3.89 held", "O -2.55 4.10 4.50", "O -2.84 1.56 5.11", "Si -2.88 3.07 5.72", "O -4.34 3.36 6.35", "O -1.79 3.26 6.91", "Si -5.09 4.14 7.57", "O -4.17 5.29 8.26", "O -0.85 1.47 8.74", "Si -2.04 0.56 9.35", "O -4.30 3.22 1.00 held", "H -4.60 2.30 1.01 held", "O -1.66 3.46 1.44 held", "H -2.56 3.19 1.19 held", "O -2.49 1.15 10.80", "O -2.52 3.79 9.65", "H -1.92 3.65 10.45", "Si -3.58 1.43 11.98", "O -4.78 0.28 11.87", "O -4.28 2.88 11.56", "C -2.92 1.51 13.71", "C -2.41 0.20 14.35", "C -1.87 0.45 15.76", "C -1.33 -0.80 16.46", "C -0.78 -0.50 17.85", "C -0.24 -1.72 18.59", "C 0.31 -1.39 19.98", "C 0.85 -2.61 20.72", "H -4.40 -0.65 11.85", "H -3.84 3.21 10.73", "H -3.74 1.92 14.33", "H -2.12 2.27 13.73", "H -1.63 -0.25 13.71", "H -3.24 -0.54 14.39", "H -1.06 1.21 15.70", "H -2.66 0.90 16.38", "H -2.13 -1.56 16.53", "H -0.53 -1.26 15.84", "H 0.02 0.26 17.77", "H -1.58 -0.03 18.47", "H 0.56 -2.19 17.98", "H -1.03 -2.48 18.67", "H 1.11 -0.63 19.88", "H -0.49 -0.92 20.58", "H 1.65 -3.10 20.14", "H 0.06 -3.36 20.88", "H 1.26 -2.34 21.70"]}, "run_times": ["rev-vdW-DF2 relaxation of a molecule in VASP, with the learned potential PET-MAD-S choosing the steps (32 atoms): 605 s on 32 vCPUs (AMD EPYC).", "single points of a molecule in VASP, in rev-vdW-DF2, optB88-vdW, BEEF-vdW (32 atoms): 441 s on 32 vCPUs (AMD EPYC).", "single points of a molecule in VASP, in r²SCAN+rVV10 (32 atoms): 290 s on 32 vCPUs (AMD EPYC).", "rev-vdW-DF2 relaxation of a molecule in VASP, with the learned potential PET-MAD-S choosing the steps (3 atoms): 206 s on 8 vCPUs (AMD EPYC).", "single points of a molecule in VASP, in rev-vdW-DF2, optB88-vdW, BEEF-vdW (3 atoms): 410 s on 8 vCPUs (AMD EPYC).", "single points of a molecule in VASP, in r²SCAN+rVV10 (3 atoms): 295 s on 8 vCPUs (AMD EPYC).", "search over packings with the learned potential PET-MAD-S and D3 (50 atoms): 404 s on 16 vCPUs (AMD EPYC).", "rev-vdW-DF2 relaxation in VASP, with the learned potential PET-MAD-S choosing the steps, 6 runs (21 to 50 atoms): 449 to 1,586 s each on 16 vCPUs (AMD EPYC, Intel Xeon).", "single points in VASP, in rev-vdW-DF2, optB88-vdW, BEEF-vdW, 2 runs (21 to 50 atoms): 366 to 520 s each on 16 vCPUs (AMD EPYC).", "single points in VASP, in r²SCAN+rVV10, 4 runs (21 to 121 atoms): 497 to 1,442 s each on 32 vCPUs (AMD EPYC).", "single points in VASP, in rev-vdW-DF2, with spin (50 atoms): 356 s on 16 vCPUs (Intel Xeon).", "search over packings with the learned potential PET-MAD-S and D3 (121 atoms): 970 s on 32 vCPUs (AMD EPYC).", "rev-vdW-DF2 relaxation in VASP, with the learned potential PET-MAD-S choosing the steps, 6 runs (63 to 121 atoms): 945 to 5,299 s each on 32 vCPUs (AMD EPYC).", "single points in VASP, in rev-vdW-DF2, optB88-vdW, BEEF-vdW, 2 runs (63 to 121 atoms): 1,016 to 1,056 s each on 32 vCPUs (AMD EPYC).", "single points in VASP, in rev-vdW-DF2, with spin (121 atoms): 949 s on 32 vCPUs (AMD EPYC)."]}